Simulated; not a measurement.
{"series": "Adsorption of AlMe2Cl on H-ended Ge", "what_changes": "the face", "about": "These values are gathered from the members' own records, and the series may have further members that aren't given here. A pair of members is compared in the methods that have both. The methods disagree on it if two put it in opposite orders, each by more than any stated margin, and it's otherwise too close to tell if one is within that margin. Signs are counted likewise. A percentage is null where the mean size is within the margin. Agreement between methods doesn't show that they're right.", "quantities": [{"quantity": "adsorption energy, in eV", "methods_and_checks": ["Plane-wave PAW DFT, with one adsorbate in a periodic slab's cell. A learned potential proposed the poses, r²SCAN+rVV10 relaxed the best, and the other functionals took its lowest structure, which they relaxed again on metals and left as it was elsewhere, so another form may be lower in them. Each value is for the lowest structure found in which the adsorbate stays whole, counted from the clean slab and the free adsorbate, and is negative for binding. A member that reacted in every start, or in effect in its lowest structure, is missing. Reactions weren't searched for and no barrier was calculated, so a member with no remark on a lower product may be only metastable too. Members can also differ in their cell, as each one's coverage shows, and unlike surfaces in their slab's thickness and in how fully they're ended."], "members": [{"member": "Ge(100)-(2×1), with one H on each dimer atom", "note": "0.8 per nm²; Al partly bonded to the surface's H at 1.90 Å; counted from the monomer, though its vapour can be largely dimers; its class is unchecked against measurements", "r²SCAN+rVV10": -0.68, "rev-vdW-DF2": -0.6, "RPBE-D3": -0.6, "HSE06-D3": -0.82, "ωB97M-V": -0.72}, {"member": "Ge(110), with one H on each top Ge atom", "note": "0.7 per nm²; Al partly bonded to the surface's H at 2.00 Å; counted from the monomer, though its vapour can be largely dimers; its class is unchecked against measurements", "r²SCAN+rVV10": -0.55, "rev-vdW-DF2": -0.51, "RPBE-D3": -0.53, "HSE06-D3": -0.67, "ωB97M-V": -0.56}, {"member": "Ge(111), with one H on each top Ge atom", "note": "0.8 per nm²; Al partly bonded to the surface's H at 1.95 Å; counted from the monomer, though its vapour can be largely dimers; its class is unchecked against measurements", "r²SCAN+rVV10": -0.5, "rev-vdW-DF2": -0.49, "RPBE-D3": -0.51, "HSE06-D3": -0.67, "ωB97M-V": -0.51}], "agreement": {"margin": 0.05, "all methods": {"on_each_member's_sign": {"agree": 3, "disagree": 0}, "on_each_pair's_order": {"agree": 2, "disagree": 0, "too_close_to_tell": 1}}, "rev-vdW-DF2 against r²SCAN+rVV10": {"on_each_member's_sign": {"agree": 3, "disagree": 0}, "on_each_pair's_order": {"agree": 2, "disagree": 0, "too_close_to_tell": 1}, "mean_difference": 0.0433, "mean_absolute_difference_as_percent_of_the_mean_size": 7.5, "mean_absolute_difference_in_changes_between_members_as_percent_of_their_mean_size": 38.9}, "RPBE-D3 against r²SCAN+rVV10": {"on_each_member's_sign": {"agree": 3, "disagree": 0}, "on_each_pair's_order": {"agree": 2, "disagree": 0, "too_close_to_tell": 1}, "mean_difference": 0.03, "mean_absolute_difference_as_percent_of_the_mean_size": 6.4, "mean_absolute_difference_in_changes_between_members_as_percent_of_their_mean_size": 50.0}, "HSE06-D3 against r²SCAN+rVV10": {"on_each_member's_sign": {"agree": 3, "disagree": 0}, "on_each_pair's_order": {"agree": 2, "disagree": 0, "too_close_to_tell": 1}, "mean_difference": -0.143, "mean_absolute_difference_as_percent_of_the_mean_size": 24.9, "mean_absolute_difference_in_changes_between_members_as_percent_of_their_mean_size": 27.8}, "ωB97M-V against r²SCAN+rVV10": {"on_each_member's_sign": {"agree": 3, "disagree": 0}, "on_each_pair's_order": {"agree": 2, "disagree": 0, "too_close_to_tell": 1}, "mean_difference": -0.02, "mean_absolute_difference_as_percent_of_the_mean_size": 3.5, "mean_absolute_difference_in_changes_between_members_as_percent_of_their_mean_size": 16.7}}}]}